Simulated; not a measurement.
{"material": "P-3m1 Mg₃Sb₂(0001) on C2/m As₂Te₃(001)", "family": "junctions of semiconductors and insulators", "design": {"substrate": "As2Te3", "film": "Mg3Sb2", "fit": 1}, "method": "One abrupt interface between two stoichiometric slabs in vacuum, at 0 K, with the film strained to the substrate. Indices are on the axes of each space group's standard setting. Each crystal was relaxed beforehand in r²SCAN+rVV10 in VASP. The learned potential PET-MAD ranked its faces and endings, and with D3 chose the arrangement, and but for magnetic metals and some other magnets set the film's thinning and inner displacements and each slab's far face, which DFT holds as they are. r²SCAN+rVV10 in our DFT code (PAW, 480 eV, dipole correction) relaxed up to 6 Å on each side of the interface, and the same atoms of each slab alone, for up to three pairs of endings. The values are those of the pair with the highest work of separation less the cost of its two cuts, which is the potential's less what the bare slabs gain in DFT. Band edges are those of the unstrained bulk crystals in HSE06, plus any spin–orbit shift from r²SCAN in VASP, lined up by the atoms' potentials in each slab's middle, and followed to the interface along any field there.", "check_against_measurements": {"summary": "The valence offsets were compared with published measurements on 103 pairs, whatever face was measured, and the conduction offsets on 40, many of them derived from measured gaps. They were 0.91 and 0.93 eV off (root mean square). Half of the valence offsets were within 0.38 eV, but 19 missed by over 1 eV, and the worst by 3.9 eV. Sorted afterwards, those with a face that is said to be made neutral by a partly filled plane, or with a warning of a field, did no better than predicting no change, and those with a gap of over 6 eV were about 1.2 eV off. The work and the dipole are unchecked. About a fifth of the library was added after this comparison: most of its magnets, ordered alloys and semimetals, every crystal of over 24 atoms, and those with Pr, Nd or a noble gas.", "properties": {"valence offset": {"bar": "missed, with a mean error in a change of 0.92 eV, against a bar of 0.35 and 1.76 for predicting no change", "least_change_taken_as_resolved": "0.95 eV"}, "conduction offset": {"bar": "missed, with a mean error in a change of 0.70 eV, against a bar of 0.35 and 1.42 for predicting no change", "least_change_taken_as_resolved": "0.95 eV"}}}, "known_limit": "Our DFT code often warns that a k-mesh, which is shifted off Γ, lacks the crystal's symmetry. For 107 bulk crystals with that warning, the HSE06 gaps were within 0.1 eV of VASP's. Its effect on the slabs is untested.", "warnings": ["Spin–orbit coupling may close or invert As₂Te₃'s gap, which these edges don't allow for, so they may be out by a few tenths of an eV.", "Nothing tests how far the two crystals would react in time, or whether this interface could be grown. Other faces, endings or oxygen contents can give very different values."], "caution": "Some of these results are doubtful; see the notes after them.", "substrate": {"formula": "As2Te3", "space_group": "C2/m", "lattice_lengths_A": [14.653, 4.022, 10.022], "face": "(001)", "cells_in_the_ending": 1, "outer_planes_before_relaxing": "As, Te at 1.0 Å, Te at 1.5 Å, As at 3.0 Å", "on_the_relaxed_bare_face": "each element's outermost atom lies at a depth of 0.0 Å for As and 0.8 Å for Te", "hse06_gap_eV": 0.67, "r2scan_rvv10_gap_without_spin_orbit_coupling_eV": 0.57, "spin_orbit_coupling_included": true, "bare_ionisation_energy_eV": 4.89, "bare_electron_affinity_eV": 4.22}, "film": {"formula": "Mg3Sb2", "space_group": "P-3m1", "lattice_lengths_A": [4.559, 4.559, 7.203], "face": "(0001)", "cells_in_the_ending": 1, "outer_planes_before_relaxing": "Mg, Sb at 1.0 Å, Mg at 2.6 Å", "on_the_relaxed_bare_face": "each element's outermost atom lies at a depth of 0.0 Å for Mg and 0.8 Å for Sb", "note": "The lattice lengths are the unstrained crystal's, and the bare levels the strained film's.", "hse06_gap_eV": 0.52, "r2scan_rvv10_gap_without_spin_orbit_coupling_eV": 0.54, "spin_orbit_coupling_included": true, "bare_ionisation_energy_eV": 3.64, "bare_electron_affinity_eV": 3.12}, "fit": "5 cells of Mg₃Sb₂(0001) on 3 of As₂Te₃(001), with [1-100] along [1-10], in 88.4 Å² and 190 atoms; the film is strained by +3.1% and −4.8% in the plane and +0.6% along its normal", "values": {"valence_offset_eV": 0.23, "conduction_offset_eV": 0.08, "work_of_separation_J_per_m2": 0.56, "shortest_distance_across_A": 2.83, "interface_dipole_eV": -1.02, "alignment": "between types I and II, as the two conduction edges are nearly level"}, "standard_errors": {}, "definitions": {"valence_offset_eV": "The film's valence edge less the substrate's.", "conduction_offset_eV": "The film's conduction edge less the substrate's.", "work_of_separation_J_per_m2": "The energy to part the interface into two relaxed slabs, with the film still strained.", "shortest_distance_across_A": "The shortest distance between an atom of the substrate and one of the film.", "interface_dipole_eV": "How far joining raises the film's levels against the substrate's, from where a common vacuum level puts them."}, "search": ["the learned potential PET-MAD, with D3's dispersion, relaxed 32 placings, and has a work of separation of 0.75 J/m² for this one", "As₂Te₃ ends, before relaxing and in one cell of its face, in As, Te at 1.0 Å, Te at 1.5 Å, As at 3.0 Å", "Mg₃Sb₂ ends, before relaxing and in one cell of its face, in Mg, Sb at 1.0 Å, Mg at 2.6 Å"], "other_endings": [], "bonding": "shortest distance across 2.83 Å (Mg–Te, the film's atom first); contacts within 1.17 times their covalent radii and 0.7 Å of both atoms' shortest: Mg–Te 4.5 per nm² at 2.83–2.93 Å, Mg–As 2.3 per nm² at 3.03 Å", "structure": {"cell_A": [[2.011, 7.327, 0.0], [-12.065, 0.0, 0.0], [0.0, 0.0, 71.68]], "symbols": "As Te Te As Te Te As Te Te As As Te Te As Te Te As Te Te As As Te Te As Te Te As Te Te As As Te Te As Te Te As Te Te As As Te Te As Te Te As Te Te As As Te Te As Te Te As Te Te As As Te Te As Te Te As Te Te As As Te Te As Te Te As Te Te As As Te Te As Te Te As Te Te As Mg Sb Mg Sb Mg Mg Sb Mg Sb Mg Mg Sb Mg Sb Mg Mg Sb Mg Sb Mg Mg Sb Mg Sb Mg Mg Sb Mg Sb Mg Mg Sb Mg Sb Mg Mg Sb Mg Sb Mg Mg Sb Mg Sb Mg Mg Sb Mg Sb Mg Mg Sb Mg Sb Mg Mg Sb Mg Sb Mg Mg Sb Mg Sb Mg Mg Sb Mg Sb Mg Mg Sb Mg Sb Mg Mg Sb Mg Sb Mg Mg Sb Mg Sb Mg Mg Sb Mg Sb Mg Mg Sb Mg Sb Mg Mg Sb Mg Sb Mg", "substrate_atoms": 90, "positions_from_the_learned_potential_A": [[-6.02, 6.98, 7.21], [-8.04, 2.1, 8.06], [-8.03, 5.91, 8.65], [-6.04, 1.3, 10.03], [-6.03, 3.81, 11.12], [-8.04, 0.3, 11.78], [-8.04, 2.82, 12.87], [-8.04, 5.44, 14.33], [-6.03, 1.92, 14.81], [-6.03, 4.35, 15.83], [-8.04, 0.54, 17.09], [-8.04, 2.98, 18.11], [-8.04, 6.78, 18.58], [-6.03, 2.07, 20.04], [-6.03, 4.61, 21.13], [-8.04, 1.1, 21.78], [-8.04, 3.63, 22.86], [-8.04, 6.25, 24.32], [-6.03, 2.73, 24.79], [-6.03, 5.16, 25.82], [-8.04, 1.35, 27.08], [-8.04, 3.79, 28.1], [-6.03, 0.26, 28.57], [-6.03, 2.88, 30.03], [-6.06, 5.4, 31.14], [-8.03, 1.83, 31.69], [-7.97, 4.38, 32.83], [-8.29, 6.95, 34.23], [-6.02, 3.48, 34.87], [-6.39, 5.83, 35.94], [-2.0, 6.98, 7.21], [-4.02, 2.1, 8.06], [-4.01, 5.91, 8.65], [-2.01, 1.3, 10.03], [-2.01, 3.81, 11.12], [-4.02, 0.3, 11.78], [-4.02, 2.82, 12.87], [-4.02, 5.44, 14.33], [-2.01, 1.92, 14.81], [-2.01, 4.35, 15.83], [-4.02, 0.54, 17.09], [-4.02, 2.98, 18.11], [-4.02, 6.78, 18.58], [-2.01, 2.07, 20.04], [-2.01, 4.61, 21.13], [-4.02, 1.1, 21.78], [-4.02, 3.63, 22.86], [-4.02, 6.25, 24.32], [-2.01, 2.73, 24.79], [-2.01, 5.16, 25.82], [-4.02, 1.35, 27.08], [-4.02, 3.79, 28.1], [-2.01, 0.26, 28.57], [-2.01, 2.88, 30.03], [-1.99, 5.4, 31.17], [-4.05, 1.9, 31.78], [-4.05, 4.34, 32.93], [-4.13, 7.16, 34.46], [-2.07, 3.45, 34.77], [-2.11, 6.0, 35.69], [-10.04, 6.98, 7.21], [0.0, 2.1, 8.06], [0.01, 5.91, 8.65], [-10.06, 1.3, 10.03], [-10.05, 3.81, 11.12], [-0.0, 0.3, 11.78], [-0.0, 2.82, 12.87], [-0.0, 5.44, 14.33], [-10.05, 1.92, 14.81], [-10.05, 4.35, 15.83], [-0.0, 0.54, 17.09], [-0.0, 2.98, 18.11], [0.0, 6.78, 18.58], [-10.05, 2.07, 20.04], [-10.05, 4.61, 21.13], [-0.0, 1.1, 21.78], [-0.0, 3.63, 22.86], [-0.0, 6.25, 24.32], [-10.05, 2.73, 24.79], [-10.05, 5.16, 25.82], [-0.0, 1.35, 27.08], [-0.0, 3.79, 28.1], [-10.05, 0.26, 28.57], [-10.05, 2.88, 30.03], [-10.05, 5.37, 31.19], [-0.01, 1.89, 31.74], [0.09, 4.43, 32.96], [-0.05, 7.04, 34.44], [-9.95, 3.28, 34.76], [-9.11, 5.41, 36.2], [-0.86, 4.89, 64.47], [-3.46, 4.5, 63.78], [-2.46, 6.55, 61.92], [-0.65, 4.62, 60.37], [-3.23, 4.2, 59.33], [-0.64, 4.59, 57.43], [-3.22, 4.19, 56.41], [-2.54, 6.59, 54.76], [-0.64, 4.61, 53.1], [-3.23, 4.2, 52.09], [-0.64, 4.59, 50.18], [-3.22, 4.19, 49.16], [-2.54, 6.59, 47.51], [-0.64, 4.61, 45.86], [-3.23, 4.2, 44.84], [-0.64, 4.59, 42.93], [-3.23, 4.18, 41.92], [-2.08, 6.12, 39.98], [-0.28, 4.3, 38.54], [-2.87, 3.66, 37.49], [-8.5, 3.42, 64.47], [-11.1, 3.04, 63.78], [-10.1, 5.08, 61.92], [-8.29, 3.15, 60.37], [-10.87, 2.73, 59.33], [-8.28, 3.13, 57.43], [-10.87, 2.72, 56.41], [-10.18, 5.13, 54.76], [-8.29, 3.14, 53.1], [-10.87, 2.73, 52.09], [-8.28, 3.13, 50.18], [-10.87, 2.72, 49.16], [-10.18, 5.13, 47.51], [-8.29, 3.14, 45.86], [-10.87, 2.73, 44.84], [-8.28, 3.13, 42.93], [-10.87, 2.74, 41.95], [-10.38, 5.26, 40.43], [-7.89, 2.56, 38.55], [-10.47, 2.49, 37.44], [-11.72, 0.49, 64.47], [-2.26, 0.11, 63.78], [-1.25, 2.15, 61.92], [-11.51, 0.22, 60.37], [-0.01, 7.13, 59.33], [-11.5, 0.2, 57.43], [-0.01, 7.12, 56.41], [-1.33, 2.2, 54.76], [-11.5, 0.21, 53.1], [-0.01, 7.13, 52.09], [-11.5, 0.2, 50.18], [-0.01, 7.12, 49.16], [-1.33, 2.2, 47.51], [-11.5, 0.21, 45.86], [-0.01, 7.13, 44.84], [-11.5, 0.2, 42.93], [-0.02, 7.13, 41.96], [-1.12, 1.92, 40.03], [-11.24, 0.07, 38.69], [0.52, 6.69, 37.2], [-4.08, 1.96, 64.47], [-6.68, 1.57, 63.78], [-5.67, 3.62, 61.92], [-3.86, 1.68, 60.37], [-6.45, 1.27, 59.33], [-3.86, 1.66, 57.43], [-6.44, 1.25, 56.41], [-5.75, 3.66, 54.76], [-3.86, 1.68, 53.1], [-6.45, 1.27, 52.09], [-3.86, 1.66, 50.18], [-6.44, 1.25, 49.16], [-5.75, 3.66, 47.51], [-3.86, 1.68, 45.86], [-6.45, 1.27, 44.84], [-3.86, 1.66, 42.93], [-6.44, 1.26, 41.97], [-5.22, 2.98, 39.89], [-3.52, 1.14, 38.41], [-6.11, 0.86, 37.2], [-5.29, 6.35, 64.47], [-7.89, 5.97, 63.78], [-8.89, 0.69, 61.92], [-5.07, 6.08, 60.37], [-7.65, 5.67, 59.33], [-5.07, 6.06, 57.43], [-7.65, 5.65, 56.41], [-8.97, 0.73, 54.76], [-5.07, 6.07, 53.1], [-7.65, 5.67, 52.09], [-5.07, 6.06, 50.18], [-7.65, 5.65, 49.16], [-8.97, 0.73, 47.51], [-5.07, 6.07, 45.86], [-7.65, 5.67, 44.84], [-5.07, 6.06, 42.93], [-7.68, 5.66, 41.91], [-9.0, 0.88, 40.52], [-4.64, 5.6, 38.53], [-7.39, 5.26, 38.82]], "relaxed_positions_A": [[-6.02, 6.98, 7.21], [-8.04, 2.1, 8.06], [-8.03, 5.91, 8.65], [-6.04, 1.3, 10.03], [-6.03, 3.81, 11.12], [-8.04, 0.3, 11.78], [-8.04, 2.82, 12.87], [-8.04, 5.44, 14.33], [-6.03, 1.92, 14.81], [-6.03, 4.35, 15.83], [-8.04, 0.54, 17.09], [-8.04, 2.98, 18.11], [-8.04, 6.78, 18.58], [-6.03, 2.07, 20.04], [-6.03, 4.61, 21.13], [-8.04, 1.1, 21.78], [-8.04, 3.63, 22.86], [-8.04, 6.25, 24.32], [-6.03, 2.73, 24.79], [-6.03, 5.16, 25.82], [-8.04, 1.35, 27.08], [-8.04, 3.79, 28.1], [-6.03, 0.26, 28.57], [-6.03, 2.88, 30.03], [-6.05, 5.39, 31.15], [-8.03, 1.85, 31.71], [-7.96, 4.38, 32.82], [-8.28, 6.99, 34.25], [-6.02, 3.41, 34.84], [-6.31, 5.79, 35.92], [-2.0, 6.98, 7.21], [-4.02, 2.1, 8.06], [-4.01, 5.91, 8.65], [-2.01, 1.3, 10.03], [-2.01, 3.81, 11.12], [-4.02, 0.3, 11.78], [-4.02, 2.82, 12.87], [-4.02, 5.44, 14.33], [-2.01, 1.92, 14.81], [-2.01, 4.35, 15.83], [-4.02, 0.54, 17.09], [-4.02, 2.98, 18.11], [-4.02, 6.78, 18.58], [-2.01, 2.07, 20.04], [-2.01, 4.61, 21.13], [-4.02, 1.1, 21.78], [-4.02, 3.63, 22.86], [-4.02, 6.25, 24.32], [-2.01, 2.73, 24.79], [-2.01, 5.16, 25.82], [-4.02, 1.35, 27.08], [-4.02, 3.79, 28.1], [-2.01, 0.26, 28.57], [-2.01, 2.88, 30.03], [-1.99, 5.38, 31.18], [-4.03, 1.89, 31.77], [-4.03, 4.3, 32.95], [-4.13, 7.11, 34.47], [-2.04, 3.43, 34.79], [-2.07, 5.99, 35.67], [-10.04, 6.98, 7.21], [0.0, 2.1, 8.06], [0.01, 5.91, 8.65], [-10.06, 1.3, 10.03], [-10.05, 3.81, 11.12], [-0.0, 0.3, 11.78], [0.0, 2.82, 12.87], [0.0, 5.44, 14.33], [-10.05, 1.92, 14.81], [-10.05, 4.35, 15.83], [0.0, 0.54, 17.09], [0.0, 2.98, 18.11], [0.0, 6.78, 18.58], [-10.05, 2.07, 20.04], [-10.05, 4.61, 21.13], [0.0, 1.1, 21.78], [0.0, 3.63, 22.86], [0.0, 6.25, 24.32], [-10.05, 2.73, 24.79], [-10.05, 5.16, 25.82], [0.0, 1.35, 27.08], [0.0, 3.79, 28.1], [-10.05, 0.26, 28.57], [-10.05, 2.88, 30.03], [-10.06, 5.38, 31.19], [0.01, 1.91, 31.74], [0.1, 4.43, 32.92], [-0.03, 7.07, 34.41], [-9.96, 3.26, 34.78], [-9.05, 5.4, 36.19], [-0.87, 4.92, 64.5], [-3.47, 4.53, 63.82], [-2.46, 6.58, 61.96], [-0.65, 4.64, 60.4], [-3.23, 4.23, 59.37], [-0.65, 4.62, 57.46], [-3.23, 4.22, 56.44], [-2.54, 6.62, 54.79], [-0.65, 4.64, 53.14], [-3.23, 4.23, 52.12], [-0.65, 4.62, 50.21], [-3.23, 4.22, 49.19], [-2.54, 6.62, 47.54], [-0.65, 4.64, 45.89], [-3.23, 4.23, 44.87], [-0.65, 4.62, 42.97], [-3.24, 4.21, 41.92], [-2.04, 6.11, 40.01], [-0.3, 4.29, 38.55], [-2.88, 3.64, 37.5], [-8.51, 3.45, 64.5], [-11.11, 3.07, 63.82], [-10.1, 5.11, 61.96], [-8.29, 3.18, 60.4], [-10.87, 2.76, 59.37], [-8.29, 3.16, 57.46], [-10.87, 2.75, 56.44], [-10.18, 5.16, 54.79], [-8.29, 3.17, 53.14], [-10.87, 2.76, 52.12], [-8.29, 3.16, 50.21], [-10.87, 2.75, 49.19], [-10.18, 5.16, 47.54], [-8.29, 3.17, 45.89], [-10.87, 2.76, 44.87], [-8.29, 3.16, 42.97], [-10.87, 2.76, 41.97], [-10.42, 5.29, 40.46], [-7.91, 2.53, 38.51], [-10.51, 2.47, 37.43], [-11.72, 0.52, 64.5], [-2.26, 0.14, 63.82], [-1.25, 2.18, 61.96], [-11.51, 0.25, 60.4], [-0.01, 7.16, 59.37], [-11.5, 0.23, 57.46], [-0.01, 7.15, 56.44], [-1.33, 2.23, 54.79], [-11.51, 0.24, 53.14], [-0.01, 7.16, 52.12], [-11.5, 0.23, 50.21], [-0.01, 7.15, 49.19], [-1.33, 2.23, 47.54], [-11.51, 0.24, 45.89], [-0.01, 7.16, 44.87], [-11.5, 0.23, 42.97], [-0.01, 7.16, 42.01], [-1.11, 1.89, 40.04], [-11.26, 0.03, 38.68], [0.47, 6.69, 37.19], [-4.08, 1.99, 64.5], [-6.68, 1.6, 63.82], [-5.68, 3.65, 61.96], [-3.87, 1.71, 60.4], [-6.45, 1.3, 59.37], [-3.86, 1.69, 57.46], [-6.45, 1.28, 56.44], [-5.76, 3.69, 54.79], [-3.87, 1.71, 53.14], [-6.45, 1.3, 52.12], [-3.86, 1.69, 50.21], [-6.45, 1.28, 49.19], [-5.76, 3.69, 47.54], [-3.87, 1.71, 45.89], [-6.45, 1.3, 44.87], [-3.86, 1.69, 42.97], [-6.44, 1.29, 42.01], [-5.22, 2.95, 39.9], [-3.52, 1.11, 38.43], [-6.09, 0.85, 37.2], [-5.29, 6.38, 64.5], [-7.89, 6.0, 63.82], [-8.9, 0.72, 61.96], [-5.07, 6.11, 60.4], [-7.66, 5.7, 59.37], [-5.07, 6.09, 57.46], [-7.65, 5.68, 56.44], [-8.98, 0.76, 54.79], [-5.07, 6.1, 53.14], [-7.66, 5.7, 52.12], [-5.07, 6.09, 50.21], [-7.65, 5.68, 49.19], [-8.98, 0.76, 47.54], [-5.07, 6.1, 45.89], [-7.66, 5.7, 44.87], [-5.07, 6.09, 42.97], [-7.69, 5.7, 41.93], [-8.98, 0.91, 40.56], [-4.67, 5.58, 38.48], [-7.42, 5.23, 38.86]], "largest_force_eV_per_A": 0.048}, "notes_on_the_results": {"warnings": ["The joined cell has next to no gap in r²SCAN, so the offsets depend on how the states there are filled.", "The joined cell has rearranged, moving an atom of As in As₂Te₃ by 1.2 Å and an atom of Mg in Mg₃Sb₂ by 1.3 Å, and another search could end elsewhere.", "Alone, the slab of Mg₃Sb₂ has rearranged, moving an atom of Mg by 1.3 Å, much as in the joined cell. Its bare levels are that slab's, and the work is measured against it."]}, "run_times": ["structure search with the learned potential PET-MAD and D3 (190 atoms): 295 s on 16 vCPUs (AMD EPYC).", "r²SCAN+rVV10 potentials and edges of a bulk crystal in our DFT code, 2 runs (5 to 10 atoms): 6 to 9 s each on 16 vCPUs (AMD EPYC).", "HSE06 band edges of a bulk crystal in our DFT code, 2 runs (5 to 10 atoms): 8 to 19 s each on 16 vCPUs (AMD EPYC).", "r²SCAN+rVV10 relaxation of a slab in our DFT code, 3 runs (90 to 190 atoms): 165 to 1,297 s each on 16 vCPUs (Intel Xeon).", "r²SCAN+rVV10 single point of a slab in our DFT code, 3 runs (90 to 190 atoms): 171 to 540 s each on 16 vCPUs (Intel Xeon)."]}